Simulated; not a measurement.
{"property": "how strain changes a point defect's energies", "host": "wurtzite GaN", "formula": "GaN", "defect": "Cd on a site of Ga paired with an interstitial Li", "symbol": "Cd_Ga–Li_i", "method": "Plane-wave PAW DFT, in a supercell of 300 sites with one k-point at Γ, Gaussian smearing of 0.01 eV and no symmetry, at 0 K and without vibrations, dispersion or spin–orbit coupling. Each charge starts from its own lowest site, structure and spin, which a search of many sites, rebonded shapes and random moves had found in r²SCAN and HSE06, without strain and with an older build. HSE06 relaxed the atoms to 0.005 eV/Å without strain, and to 0.01 at each strain of the series. DD-r²SCAN, r²SCAN and HSEsol each moved the atoms again, without strain. Each method has its own lattice and elastic constants, and its cutoff's middle is 510 eV in HSE06, 570 eV in DD-r²SCAN, 570 eV in r²SCAN and 570 eV in HSEsol. DD-r²SCAN is a dielectric-dependent global hybrid on r²SCAN, whose 18.4% of exact exchange is the inverse of r²SCAN's optical permittivity. G₀W₀ gives only the slope of the host's gap, on r²SCAN's orbitals and lattice and among 6×6×2 k-points, and warned that its gap or screening isn't converged. Each relaxed cell was searched for lower electronic states, with an open shell's net spin held. A strained one starts from the unstrained structure and magnetic order, so another form may come lower under strain. Dipoles come from the stress less the perfect supercell's, averaged over the defect's own symmetry. Charged formation energies have Kumagai and Oba's correction, with r²SCAN's static permittivity and its slope in the strain. Their dipoles take the band edge's own slope, in place of the program's estimated offset.", "known_error": "Against measurements, and as a share of their mean size, HSE06 missed the volumes of 12 dopants in Si, Ge, GaAs and diamond by 20% on average, the pressure shifts of 16 levels in Si, Ge, GaAs and InP by 19%, and the traceless dipoles of 6 defects in Si and diamond by 26%, with every clear sign right. Most of those levels' shifts are largely the band's own. No other host was checked, and so no oxide or nitride.", "definitions": "Strain and stress are positive in tension. The conventional cell's a lies along x and its b in the plane of x and y, and tensors are listed as xx, yy, zz, yz, xz and xy. The elastic dipole is minus the formation energy's slope in the strain, with the atoms' chemical potentials fixed. The relaxation volume is that energy's slope in the pressure, where 1 Å³ is 6.24 meV/GPa. It's the crystal's change of volume at a fixed number of sites. An atom's listed neighbours are only its nearest, and may leave out bonds that are over about a tenth longer. A charged defect's values depend on where its electrons go, and have the Fermi level tied to the valence band's top unless they name the conduction band. Where a strain splits either edge, dipoles and slopes take its mean, while the series takes the highest valence state and the lowest conduction one. Under biaxial strain the crystal is a film on the named plane with a free face, and under uniaxial stress a bar along the named direction with free sides, both by linear elasticity. Slopes are for the printed orientation under each equivalent plane or direction. The series takes at each sign the one that lowers the energy most, as if the defect could turn. Each charge is oriented and turned by itself, so the difference of two charges' printed slopes needn't be a level's. The values hold only for the printed form and its copies under the host's symmetry. Any form on an unlike site or along an unlike bond (basal instead of along c, or the reverse) wasn't strained, though it can lie close in energy and have slopes of the other sign.", "notes": ["r²SCAN has no value for the charge +1, since its spin was shared out differently.", "At a biaxial strain of +2% in HSE06, the charge +1 may have changed its form, as its spin moved and its energy is 50 meV lower than the stresses account for."], "host_crystal": {"space_group": "P6_3mc", "a_b_c_Å": {"HSE06": [3.185, 3.185, 5.178], "DD-r²SCAN": [3.171, 3.171, 5.157], "r²SCAN": [3.184, 3.184, 5.184], "HSEsol": [3.162, 3.162, 5.143]}, "volume_per_atom_Å3": {"HSE06": 11.37, "DD-r²SCAN": 11.23, "r²SCAN": 11.38, "HSEsol": 11.13}, "bulk_modulus_GPa": {"HSE06": 199, "DD-r²SCAN": 209, "r²SCAN": 196, "HSEsol": 210}, "elastic_constants_in_HSE06_GPa": {"C11": 368, "C12": 134, "C13": 96, "C33": 402, "C44": 101, "C66": 117}, "band_gap_eV": {"HSE06": 3.22, "DD-r²SCAN": 3.81, "r²SCAN": 2.37, "HSEsol": 3.33}, "gap_under_pressure_meV_per_GPa": {"HSE06": 38.6, "DD-r²SCAN": 37.6, "r²SCAN": 35.7, "HSEsol": 36.7, "G₀W₀": 46.2}, "dipole_to_add_per_unit_charge_for_the_conduction_band_in_HSE06_eV": [5.9, 5.9, 11.2, 0.0, 0.0, 0.0]}, "states": [{"charge": 1, "net_spin_μB": 1, "structure_in_HSE06": {"point_group_within_0.04_Å": "m", "in_words": "One Cd has 4 N at 2.10 to 2.21 Å and 1 Li at 2.40 Å, and lies 0.17 Å from a site of Ga, which in the perfect crystal has 4 neighbours at a mean 1.95 Å. One Li lies between the sites, with 3 N at 1.97 Å, 5 Ga at 2.34 to 2.41 Å and 1 Cd at 2.40 Å. The largest moments, in μB, are 0.44 on N.", "nearest_atoms_Å": ["Cd 0.82 -0.47 0.74", "Li -0.82 0.47 -0.74", "N -2.42 1.40 -0.05", "N 0.70 1.56 -0.12", "N -1.00 -1.39 -0.12", "N 0.75 -0.43 2.84", "N 2.56 -1.48 -0.12", "Ga 0.81 1.50 -2.07", "Ga -0.90 -1.45 -2.07", "Ga -2.52 1.46 -2.06", "Ga -0.86 2.43 0.66", "Ga -2.54 -0.47 0.66"]}, "Bader_charges_and_volumes_in_HSE06": "Cd +1.00 e and 15.2 Å³; Li +0.85 e and 2.5 Å³; the perfect host's Ga +1.69 e and 9.1 Å³; the perfect host's N -1.69 e and 13.7 Å³", "elastic_dipole_eV": {"HSE06": [14.9, 16.3, 16.6, -0.4, 0.7, 1.2], "DD-r²SCAN": [15.8, 17.2, 17.3, -0.4, 0.7, 1.2], "HSEsol": [14.9, 16.5, 16.5, -0.4, 0.6, 1.4]}, "relaxation_volume_Å3": {"HSE06": 12.8, "DD-r²SCAN": 12.8, "HSEsol": 12.2}, "relaxation_volume_with_the_Fermi_level_at_the_conduction_band_Å3": {"HSE06": 19.0, "DD-r²SCAN": 18.9, "HSEsol": 18.1}, "slopes_of_the_formation_energy": {"meV_per_%_of_biaxial_strain": {"(0 0 1)": {"HSE06": -233, "DD-r²SCAN": -246, "HSEsol": -232}}, "meV_per_%_of_strain_under_uniaxial_stress": {"[1 0 0], [0 1 0]": {"HSE06": -70, "DD-r²SCAN": -74, "HSEsol": -67}, "[1 1 0]": {"HSE06": -98, "DD-r²SCAN": -101, "HSEsol": -99}}}}, {"charge": 0, "net_spin_μB": 0, "structure_in_HSE06": {"point_group_within_0.1_Å": "m", "in_words": "One Cd has 4 N at 2.13 to 2.24 Å and 1 Li at 2.39 Å, and lies 0.19 Å from a site of Ga, which in the perfect crystal has 4 neighbours at a mean 1.95 Å. One Li lies between the sites, with 3 N at 1.94 to 1.97 Å, 5 Ga at 2.35 to 2.40 Å and 1 Cd at 2.39 Å.", "nearest_atoms_Å": ["Cd 0.83 -0.48 0.71", "Li -0.83 0.48 -0.71", "N 0.66 1.59 -0.14", "N -1.05 -1.36 -0.14", "N -2.45 1.41 -0.07", "N 0.71 -0.41 2.83", "N 2.52 -1.46 -0.14", "Ga 0.77 1.51 -2.08", "Ga -0.92 -1.42 -2.08", "Ga -0.88 2.46 0.64", "Ga -2.57 -0.46 0.64", "Ga -2.54 1.47 -2.07"]}, "Bader_charges_and_volumes_in_HSE06": "Cd +0.97 e and 15.2 Å³; Li +0.85 e and 2.5 Å³", "elastic_dipole_eV": {"HSE06": [15.4, 15.0, 16.2, -0.1, 0.1, -0.4], "DD-r²SCAN": [16.1, 15.6, 16.8, -0.1, 0.1, -0.4], "r²SCAN": [15.5, 15.1, 16.3, 0.0, 0.1, -0.4], "HSEsol": [15.6, 15.2, 16.3, -0.1, 0.1, -0.4]}, "relaxation_volume_Å3": {"HSE06": 12.5, "DD-r²SCAN": 12.4, "r²SCAN": 12.8, "HSEsol": 12.0}, "slopes_of_the_formation_energy": {"meV_per_%_of_biaxial_strain": {"(0 0 1)": {"HSE06": -226, "DD-r²SCAN": -236, "r²SCAN": -229, "HSEsol": -226}}, "meV_per_%_of_strain_under_uniaxial_stress": {"[1 0 0], [0 1 0]": {"HSE06": -80, "DD-r²SCAN": -83, "r²SCAN": -80, "HSEsol": -79}, "[1 1 0]": {"HSE06": -70, "DD-r²SCAN": -73, "r²SCAN": -71, "HSEsol": -70}}}}], "levels": [{"transition": "(+1/0)", "above_the_valence_band_eV": {"HSE06": 0.08, "DD-r²SCAN": 0.31, "HSEsol": 0.05}, "growth_of_its_distance_from_the_valence_band_meV_per_GPa": {"HSE06": -2, "DD-r²SCAN": -3, "HSEsol": -1}, "growth_of_its_distance_from_the_conduction_band_meV_per_GPa": {"HSE06": 41, "DD-r²SCAN": 40, "HSEsol": 38}}], "agreement_of_the_methods": "Each of the defect's volumes and slopes has 3 to 4 methods. Of the 10 that aren't close to zero, they agree on every sign, and their range is a median 5% of the largest size.", "series_in_HSE06": {"hydrostatic_pressure": {"volume_change_%": [-1.5, 0.0, 1.5], "pressure_GPa": [3.09, 0.0, -2.88], "band_gap_eV": [3.341, 3.225, 3.11], "charge_+1": {"change_in_formation_energy_meV": [241, 0, -235], "the_same_at_the_conduction_band_meV": [357, 0, -350], "mean_distance_from_Cd_to_its_4_nearest_N_Å": [2.167, 2.178, 2.19], "mean_distance_from_Li_to_its_3_nearest_N_Å": [1.96, 1.967, 1.975]}, "charge_0": {"change_in_formation_energy_meV": [236, 0, -230], "mean_distance_from_Cd_to_its_4_nearest_N_Å": [2.175, 2.186, 2.197], "mean_distance_from_Li_to_its_3_nearest_N_Å": [1.946, 1.953, 1.959]}, "(+1/0)_above_the_valence_band_eV": [0.075, 0.08, 0.085]}, "biaxial_strain_on_(0 0 1)": {"strain_%": [-2.0, -1.0, 0.0, 1.0, 2.0], "stress_GPa": [-9.77, -4.71, 0.0, 4.37, 8.4], "volume_change_per_unit_strain": 1.52, "band_gap_eV": [3.321, 3.282, 3.225, 3.094, 2.944], "rise_of_the_valence_top_beyond_its_mean_slope_meV": [15, 4, 0, 62, 137], "charge_+1": {"change_in_formation_energy_meV": [461, 231, 0, -176, -429], "the_same_at_the_conduction_band_meV": [557, 288, 0, -307, -710], "mean_distance_from_Cd_to_its_4_nearest_N_Å": [2.158, 2.168, 2.178, 2.189, 2.201], "mean_distance_from_Li_to_its_3_nearest_N_Å": [1.925, 1.946, 1.967, 1.989, 1.999]}, "charge_0": {"change_in_formation_energy_meV": [453, 226, 0, -226, -450], "mean_distance_from_Cd_to_its_4_nearest_N_Å": [2.165, 2.175, 2.186, 2.197, 2.208], "mean_distance_from_Li_to_its_3_nearest_N_Å": [1.914, 1.933, 1.953, 1.972, 1.991]}, "(+1/0)_above_the_valence_band_eV": [0.071, 0.075, 0.08, 0.03, 0.059]}, "uniaxial_stress_along_[1 0 0]_unless_another_is_named": {"strain_%": [-1.0, 0.0, 1.0], "stress_GPa": [-3.15, 0.0, 3.02], "volume_change_per_unit_strain": 0.52, "band_gap_eV": [3.206, 3.225, 3.166], "rise_of_the_valence_top_beyond_its_mean_slope_meV": [39, 0, 36], "charge_+1": {"direction": ["[1 0 0]", null, "[1 1 0]"], "change_in_formation_energy_meV": [100, 0, -63], "the_same_at_the_conduction_band_meV": [81, 0, -122], "mean_distance_from_Cd_to_its_4_nearest_N_Å": [2.174, 2.178, 2.181], "mean_distance_from_Li_to_its_3_nearest_N_Å": [1.961, 1.967, 1.978]}, "charge_0": {"direction": ["[1 1 0]", null, "[1 0 0]"], "change_in_formation_energy_meV": [70, 0, -81], "mean_distance_from_Cd_to_its_4_nearest_N_Å": [2.183, 2.186, 2.19], "mean_distance_from_Li_to_its_3_nearest_N_Å": [1.943, 1.953, 1.958]}, "(+1/0)_above_the_valence_band_eV": [0.049, 0.08, 0.061]}}, "run_times": ["HSE06 relaxation and search for lower states of the perfect supercell, in the DFT code (300 atoms): 44 s on one H100.", "HSE06 relaxation and search for lower states, in the DFT code, 3 runs (301 atoms): 49 to 68 s each on one H100.", "HSE06 relaxations and searches for lower states under strain of the perfect supercell, in the DFT code, 4 runs (300 atoms): 83 to 145 s each on one H200.", "HSE06 relaxations and searches for lower states under strain, in the DFT code, 2 runs (301 atoms): 373 to 463 s each on one H100.", "DD-r²SCAN relaxation and search for lower states of the perfect supercell, in the DFT code (300 atoms): 58 s on one H200.", "DD-r²SCAN relaxation and search for lower states, in the DFT code, 2 runs (301 atoms): 72 to 94 s each on one H100.", "r²SCAN relaxation and search for lower states of the perfect supercell, in the DFT code (300 atoms): 103 s on 32 vCPUs (AMD EPYC).", "r²SCAN relaxation and search for lower states, in the DFT code, 2 runs (301 atoms): 125 to 301 s each on 32 vCPUs (AMD EPYC 9755).", "HSEsol relaxation and search for lower states of the perfect supercell, in the DFT code (300 atoms): 53 s on one H200.", "HSEsol relaxation and search for lower states, in the DFT code, 2 runs (301 atoms): 68 to 88 s each on one H100."]}